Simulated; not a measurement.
{"property": "ideal tensile strength", "host": "TiN", "host_structure": "rock-salt", "load": "tension along [2 1 1]", "series": ["Ideal strengths of rock-salt TiN", "The ideal strength of rock-salt crystals in tension along [2 1 1]"], "definition": "The crystal is stretched along [2 1 1], which is z, with its atoms and the other five stresses relaxed. The x axis is along [0 1 -1]. The ideal strength is the first peak of the true stress against the engineering strain, along a path that keeps the cell's periodicity and the symmetry that the load leaves. It is an upper bound for a crystal with no defects, and real ones usually fail far below it.", "method": "r²SCAN, PBEsol and RPBE each relaxed the crystal and followed its own path, in VASP 6.6.1 (a patched build), in a cell of 2 atoms with 8,000 k-points and Methfessel–Paxton smearing of 0.2 eV. All values are from plane waves to 600 eV and the PAW datasets Ti_sv_GW and N_GW_new. Stresses were corrected for the basis's Pulay stress. An optimiser of ours relaxed whatever the load's symmetry leaves free, until what was left should change the stress by about 1% or 0.02 GPa, though a point, even the peak, can be some 6% high where the crystal is about to give way. The highest point was then nudged, within that symmetry, and relaxed again more tightly. A fall of under 2% or 0.12 GPa isn't counted as a peak. The peak is the highest calculated point, so its strain can be off by half a step, and its stress can be about 2% low. The runs had no spin, and at the highest stress a start from parallel moments found no lower state. r²SCAN's path was tested near its highest stress, and further back if it was unstable there. The test took the phonons by finite displacements (Phonopy), at the 16 wavevectors of a supercell of 32 atoms with 192 k-points, and long waves in every direction from the elastic constants under that stress. It misses instabilities at other wavevectors, and any that has healed by that strain. Wavevectors are in the conventional cell's reciprocal vectors. There is no spin–orbit coupling, zero-point motion or temperature.", "known_errors": "On the cases calculated so far, the main method missed its check against published measurements, most of them taken from abstracts or at second hand: the limit in tension should be at least the strength of the best whiskers, nanowires and sheets, and was 2.4 times that at the median of 31 axes. But it was over 10% below in 5, mostly fcc metals along [1 1 0], whose measurements are themselves doubtful. Over all, the order was right in 84% of the pairs whose measurements differ by over 30%. In a sample of cases, a finer k-mesh with less smearing moved most peaks by under 1%, but several metals' by up to 7%. Where a curve pauses, the mesh can also decide whether that pause counts as the first peak, and so change the value severalfold. Single points in a second code, our DFT code, on the same structures gave most peak stresses within 2%, and all over 1 GPa within 6%. A metal's first slope is less certain than its peak. ", "peak_stress_GPa": {"r2SCAN": 41.6, "PBEsol": 43.4, "RPBE": 35.4}, "agreement": "The methods span 8 GPa, or 20% of their mean size.", "strain_at_the_peak_percent": {"r2SCAN": 15.0, "PBEsol": 16.2, "RPBE": 15.0}, "how_the_path_ends": {"r2SCAN, PBEsol and RPBE": "The stress passes through a smooth peak."}, "earlier_instability": "In r²SCAN no tested phonon or long wave is clearly unstable at a strain of 12.5%, where the stress is 96% of its highest.", "peak_stress_over_modulus_under_this_load_r2SCAN": 0.086, "unstrained_crystal": {"space_group": "Fm-3m (225)", "conventional_cell_to_which_the_indices_refer": {"r2SCAN": {"a_ang": 4.231}, "PBEsol": {"a_ang": 4.204}, "RPBE": {"a_ang": 4.273}}, "modulus_under_this_load_from_the_elastic_constants_r2SCAN_GPa": 484, "the_same_from_a_parabola_through_the_path's_first_three_points_r2SCAN_GPa": 484, "structure_r2SCAN": {"cell_ang": [[0.0, 2.443, 1.727], [-1.496, 0.0, 2.591], [1.496, 0.0, 2.591]], "atoms_ang": ["Ti 0.000 0.000 0.000", "N 0.000 1.222 3.455"]}}, "path_r2SCAN": {"columns": ["strain_percent", "stress_GPa", "energy_meV_per_atom", "volume_change_percent", "strain_along_x_percent", "strain_along_y_percent", "the_Ti–N_bond_that_stretches_most_ang"], "rows": ["0.0 | 0.02 | 0.0 | 0.0 | 0.0 | 0.0 | 2.116", "1.0 | 4.76 | 1.5 | 0.5 | -0.2 | -0.3 | 2.127", "2.5 | 11.5 | 8.7 | 1.4 | -0.5 | -0.6 | 2.144", "5.0 | 21.4 | 32.8 | 2.8 | -0.9 | -1.3 | 2.177", "7.5 | 29.7 | 69.9 | 4.2 | -1.2 | -1.8 | 2.214", "10.0 | 36.1 | 117.1 | 5.7 | -1.7 | -2.3 | 2.258", "12.5 | 40.0 | 171.2 | 7.2 | -2.1 | -2.7 | 2.307", "15.0 | 41.6 | 228.8 | 8.6 | -2.5 | -3.2 | 2.36", "17.5 | 41.0 | 286.7 | 10.2 | -2.9 | -3.4 | 2.42", "20.0 | 38.9 | 342.4 | 11.8 | -3.3 | -3.7 | 2.482"]}, "tests_of_stability_r2SCAN": {"columns": ["strain_percent", "lowest_phonon", "stiffness_of_the_softest_long_wave_GPa"], "rows": ["12.5 | 0.72i THz at q = (0.5, 0.5, 0) | 51.0"]}, "path_PBEsol_strain_percent_and_stress_GPa": "0.0 0.01; 1.0 4.69; 2.5 11.3; 5.0 21.3; 7.5 29.7; 10.0 36.4; 12.5 40.9; 15.0 43.0; 16.2 43.4; 17.5 43.0; 18.8 42.4; 20.0 41.2", "path_RPBE_strain_percent_and_stress_GPa": "0.0 0.02; 1.0 4.2; 2.5 10.1; 5.0 18.8; 7.5 26.0; 10.0 31.3; 12.5 34.4; 15.0 35.4; 17.5 34.3", "at_the_highest_stress_r2SCAN": {"space_group": "C2/m (12)", "stresses_xx_yy_zz_yz_xz_xy_GPa_tension_positive": [-0.03, -0.06, 41.6, 0.04, 0.0, 0.0], "bonds_in_the_cell_with_their_lengths_unstrained_and_here_ang": ["2 Ti–N: 2.12 to 2.36", "4 Ti–N: 2.12 to 2.10"], "structure": {"cell_ang": [[0.0, 2.366, 1.875], [-1.459, 0.0, 2.98], [1.459, 0.0, 2.98]], "atoms_ang": ["Ti 0.000 0.000 0.000", "N 0.000 1.183 3.917"]}}, "run_times": ["r²SCAN relaxation of the crystal, in VASP (2 atoms): 165 s on 16 vCPUs (AMD EPYC).", "r²SCAN relaxations along the path, in VASP, 2 runs (2 atoms): 1,005 to 1,247 s each on 16 vCPUs (AMD EPYC).", "r²SCAN single point at the peak, and a trial of moments, in VASP (2 atoms): 767 s on 16 vCPUs (AMD EPYC).", "r²SCAN phonons and stiffness of the unstrained crystal, in VASP (32 atoms): 1,745 s on 32 vCPUs (AMD EPYC).", "r²SCAN phonons and stiffness of the strained crystal, in VASP (32 atoms): 5,709 s on 32 vCPUs (AMD EPYC).", "PBEsol relaxation of the crystal, in VASP (2 atoms): 27 s on 16 vCPUs (AMD EPYC).", "PBEsol relaxations along the path, in VASP (2 atoms): 950 s on 16 vCPUs (Intel Xeon).", "RPBE relaxation of the crystal, in VASP (2 atoms): 20 s on 16 vCPUs (AMD EPYC).", "RPBE relaxations along the path, in VASP (2 atoms): 726 s on 16 vCPUs (AMD EPYC)."]}